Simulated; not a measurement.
{"series": "Single impacts of Ar at 50 eV on a rearranged form of bare β-Si₃N₄(0001), aimed at point 2 of an evenly scattered sequence", "what_changes": "the angle from the normal", "about": "These values are gathered from the members' own records, and the series may have further members that aren't given here. A pair of members is compared in the methods that have both. The methods disagree on it if two put it in opposite orders, each by more than any stated margin, and it's otherwise too close to tell if one is within that margin. Signs are counted likewise. A percentage is null where the mean size is within the margin. Agreement between methods doesn't show that they're right.", "quantities": [{"quantity": "the share of its energy that the projectile takes away, in %", "methods_and_checks": ["Each value is from one trajectory of a neutral atom into a slab at rest, by Born–Oppenheimer dynamics in VASP in the functional that is named. It hasn't been checked against measurements. The periodic cells are small, which can change what leaves and the damage. Such cells were tested against much larger ones with Ar, on a learned potential. Where either cell lost an atom off its top, both lost as many in about 70%. The counts of broken bonds differed by 28% of their mean. Bonds are judged by distance."], "members": [{"member": "0°", "note": "In r²SCAN: The Ar is reflected, and keeps 5.46 eV (10.9% of its energy). Nothing else leaves within 525 fs. Once relaxed, atoms of the slab that have moved by over 1 Å: 3 N (the deepest began 2.2 Å beneath the host's top), of which 1 took a like atom's place. The furthest move is 2.03 Å. Bonds between its remaining atoms that are broken: 5 Si–N. New ones: 3 Si–N and 1 N–N (1.43 to 2.14 Å).", "r²SCAN": 10.9}, {"member": "30°", "note": "In r²SCAN: The Ar is reflected, and keeps 4.05 eV (8.1% of its energy). Nothing else leaves within 484 fs. No bond is left broken or new. Its own record lists a doubt.", "r²SCAN": 8.1}, {"member": "55°", "note": "It's left out, since recoils collided across the periodic cell's side. Its own record lists a doubt."}, {"member": "75°", "note": "In r²SCAN: The Ar is reflected, and keeps 37.64 eV (75.3% of its energy). Nothing else leaves within 203 fs. No bond is left broken or new.", "r²SCAN": 75.3}]}, {"quantity": "the projectile's greatest depth beneath the host's highest atom, in Å", "methods_and_checks": ["Each value is from one trajectory of a neutral atom into a slab at rest, by Born–Oppenheimer dynamics in VASP in the functional that is named. It hasn't been checked against measurements."], "members": [{"member": "0°", "r²SCAN": 2.19}, {"member": "30°", "note": "Its own record lists a doubt.", "r²SCAN": 3.02}, {"member": "55°", "note": "Its own record lists a doubt.", "r²SCAN": 1.69}, {"member": "75°", "r²SCAN": -1.32}]}, {"quantity": "the greatest kinetic energy of any of the slab's atoms, in eV", "methods_and_checks": ["Each value is from one trajectory of a neutral atom into a slab at rest, by Born–Oppenheimer dynamics in VASP in the functional that is named. It hasn't been checked against measurements."], "members": [{"member": "0°", "r²SCAN": 6.0}, {"member": "30°", "note": "Its own record lists a doubt.", "r²SCAN": 9.68}, {"member": "55°", "note": "Its own record lists a doubt.", "r²SCAN": 13.63}, {"member": "75°", "r²SCAN": 5.89}]}, {"quantity": "the potential energy at the step with the greatest force on the projectile, in eV", "methods_and_checks": ["Single points in VASP on structures from one r²SCAN trajectory for each member, counted from the slab at rest and the projectile far away. All the methods share those structures, and what an impact leaves is partly chance, so their agreement doesn't make a jump between members a trend. No such energy has been checked against a measurement."], "members": [{"member": "0°", "r²SCAN": 9.83, "r²SCAN+rVV10": 9.68, "PBEsol": 9.05, "RPBE": 9.89}, {"member": "30°", "note": "Its own record lists a doubt.", "r²SCAN": 27.92, "r²SCAN+rVV10": 27.64, "PBEsol": 25.84, "RPBE": 27.72}, {"member": "55°", "note": "Its own record lists a doubt.", "r²SCAN": 18.73, "r²SCAN+rVV10": 18.54, "PBEsol": 17.74, "RPBE": 19.21}, {"member": "75°", "r²SCAN": 8.75, "r²SCAN+rVV10": 8.63, "PBEsol": 8.06, "RPBE": 8.93, "HSE06": 8.75}], "agreement": {"margin": 0.2, "all methods": {"on_each_member's_sign": {"agree": 4, "disagree": 0}, "on_each_pair's_order": {"agree": 6, "disagree": 0}}, "r²SCAN+rVV10 against r²SCAN": {"on_each_member's_sign": {"agree": 4, "disagree": 0}, "on_each_pair's_order": {"agree": 6, "disagree": 0}, "mean_difference": -0.185, "mean_absolute_difference_as_percent_of_the_mean_size": 1.1, "mean_absolute_difference_in_changes_between_members_as_percent_of_their_mean_size": 0.8}, "PBEsol against r²SCAN": {"on_each_member's_sign": {"agree": 4, "disagree": 0}, "on_each_pair's_order": {"agree": 6, "disagree": 0}, "mean_difference": -1.14, "mean_absolute_difference_as_percent_of_the_mean_size": 7.0, "mean_absolute_difference_in_changes_between_members_as_percent_of_their_mean_size": 6.6}, "RPBE against r²SCAN": {"on_each_member's_sign": {"agree": 4, "disagree": 0}, "on_each_pair's_order": {"agree": 6, "disagree": 0}, "mean_difference": 0.13, "mean_absolute_difference_as_percent_of_the_mean_size": 1.4, "mean_absolute_difference_in_changes_between_members_as_percent_of_their_mean_size": 3.3}}}]}